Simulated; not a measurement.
{"property": "local vibrational modes of a defect", "host": "4H-SiC", "formula": "SiC", "defect": "C on a site of Si paired with P on a site of Si", "symbol": "C_Si–P_Si", "charge": "+1", "space_group_of_the_host": "P6_3mc", "series": ["Local modes of C on a site of Si paired with another defect, in 4H-SiC", "Local modes of C_Si–P_Si in 4H-SiC, by charge", "Local modes of C_Si–P_Si(+1) across hosts"], "method": "Every value is calculated by DFT, and not measured, in the plane-wave PAW program VASP 6.6.1, and is in the meta-GGA r²SCAN unless it's under another method's name. The cell has 96 sites, on the lattice of r²SCAN in our DFT code, with one mean-value k-point, a cutoff of 500 eV and the PAW files C_GW_new, P_GW and Si. Its charge has a uniform background, and its forces no correction for that. Each run began with a rough one in PBEsol, from neutral atoms, whose mismatch in charge can set off a BRMIX warning there. The form and spin that it starts from were the lowest at this charge in HSE06, in a search of many sites, shapes and spins in our DFT code, on an earlier build, in which this charge is stable for some Fermi levels. That leaves out states whose carrier spreads into the host's bands. Such a search misses a lower form in about 4% of cases. r²SCAN relaxed that start, and moved each light atom (C#1 and P#2) by ±0.02 Å along three axes. The other force constants began as the perfect supercell's in r²SCAN, with guessed springs for new bonds. Those that a local mode needs were then calculated, by further moves along it, until at least 95% of it lay along calculated moves. That analysis is by our own code. To compare methods, the screened hybrid HSE06 and the GGAs PBEsol and RPBE were each set to relax the defect in that cell, and to move it there along the highest of those modes, up to three (only the highest of a degenerate set), allowing for a small change in their shape. All keep that one lattice. Each method's own would change its values. There is no dispersion term, spin–orbit coupling, temperature or zero-point expansion of the lattice.", "lab_check": "For modes of heavier atoms, r²SCAN passed a check against 45 measured lines in semiconductors, with none in an oxide. It found no mode for one. Its harmonic values of the rest were 2.0% off on average and 9% at worst, and its changes between defects in one host were 8% off, with the right sign in 269 of the 270 that were over 3%. HSE06 was about 2% off, and PBEsol and RPBE 3 to 4% too low. Over both H and heavier atoms, 45 isotope shifts were 4.6% off. Most of the measured lines were read in abstracts, reviews and tables, and no mode in a gap of the host's bands was among them.", "known_error": "In 95 defects in oxides, nitrides and other crystals with wide gaps, a cell of about twice this size changed local modes by 0.5% on average and 2.6% at most, but for one that relaxed otherwise. A 2×2×2 k-mesh changed those of about 120 defects by 0.2% on average and 3% at most. Harder PAW files at 950 eV changed 115 defects' modes by 0.5% on average and 7% at most. Moving every atom changed three defects' by at most 0.2%. A mode near a band's edge can count as local in one cell and not in another, and one can be missed if it's weakly localised, above all in a gap, or if it lies mostly on a displaced neighbour. Under 1,000 cm⁻¹ HSE06's values, which come from its forces, are now and then rough. ", "definitions": "A local mode here lies outside the perfect crystal's phonon bands (over 1% above their top, or in a gap and 2.5% clear of them), and has at least 30% of its kinetic energy on the light atoms and their neighbours. The defect's other atoms may have modes of their own, which are given apart, and only where they were calculated and lie over 2% above the bands. The point group is that of the atoms within about 3 Å of the defect, to 0.05 Å. Modes that it makes degenerate are given as one, at their mean, since the cell's shape and its k-points can split them, and can lower the point group too. Wavenumbers are harmonic unless they're called anharmonic, and are for each element's commonest isotope. Whether a mode shows in infrared absorption or Raman scattering isn't calculated. A light atom's force constants and own wavenumbers are with every other atom held, along its three principal axes, and aren't lines of a spectrum. Its quartiles are those of the wavenumbers among which its kinetic energy along that axis is shared once all atoms move. Inside the host's bands these are rough, since they rest mostly on the perfect crystal's force constants, and are no sharp lines. A small v is a vacancy.", "structure_in_r²SCAN": {"shape": "One C lies on a 4-fold site of Si, with 4 C at 1.67 to 1.71 Å. One P lies on a 4-fold site of Si, with 4 C at 1.81 to 1.88 Å. Those two atoms are 3.02 Å apart.", "point_group": "C1", "atoms_Å": {"C#1": "0.000 0.000 0.000", "P#2": "-1.512 -2.616 -0.004", "C#3": "-1.352 0.790 -0.572", "C#4": "0.015 -0.005 1.676", "C#5": "1.372 0.774 -0.573", "C#6": "-0.022 -1.619 -0.564", "C#7": "-3.016 -1.810 -0.616", "C#8": "-1.523 -2.666 1.814", "C#9": "-1.506 -4.347 -0.623"}, "largest_force_left_eV/Å": 0.003}, "electrons_in_r²SCAN": {"net_spin_μB": 0, "least_gap_within_one_spin_at_the_k_point_eV": 2.92, "energies_of_other_net_spins_above_it_unrelaxed_eV": {"2 μB": 2.9}}, "top_of_the_host's_phonon_bands_in_r²SCAN": "956 cm⁻¹, from the force constants of a perfect cell of 160 sites. Those lack the long-range field of the longest longitudinal optical waves, which may lie higher, or in a gap. Without that field a gap among the optical bands can also close, and a mode in it then isn't listed.", "local_modes": [{"r²SCAN_wavenumber_cm⁻¹": 717, "degeneracy": 1, "lies": "in the gap between the host's phonon bands, from 627 to 740 cm⁻¹", "motion": "It's mostly a motion of other atoms, with under a tenth of its kinetic energy on C#1 and P#2.", "shares_of_its_kinetic_energy": {"C#4": 0.17, "C#3": 0.11, "C#5": 0.08, "C#7": 0.05, "C#6": 0.04, "C#9": 0.04}, "moves_for_a_longest_of_1": {"C#1": "0.11 -0.22 -0.08", "P#2": "-0.02 -0.05 0.04", "C#3": "-0.69 0.32 -0.24", "C#4": "0.28 -0.36 0.89", "C#5": "0.45 0.52 -0.10", "C#6": "-0.08 -0.25 -0.40", "C#7": "0.11 0.38 0.35", "C#8": "0.16 0.02 -0.09", "C#9": "0.14 0.38 -0.21"}, "changes_of_bonds_with_those_moves": {"C#1–C#3": 0.96, "C#1–C#4": 0.97, "C#1–C#5": 0.63, "C#1–C#6": 0.13, "P#2–C#8": -0.13, "P#2–C#9": -0.32}, "by_method_cm⁻¹": {"r²SCAN": 717, "HSE06": 731, "PBEsol": 716, "RPBE": 719}, "methods'_range_as_%_of_their_mean": 2.1}, {"r²SCAN_wavenumber_cm⁻¹": 714, "degeneracy": 1, "lies": "in the gap between the host's phonon bands, from 627 to 740 cm⁻¹", "motion": "It's mostly a motion of other atoms, with under a tenth of its kinetic energy on C#1 and P#2.", "shares_of_its_kinetic_energy": {"C#6": 0.24, "C#4": 0.21, "C#5": 0.1, "C#3": 0.09, "C#7": 0.07, "C#8": 0.05, "C#1": 0.03}, "moves_for_a_longest_of_1": {"C#1": "-0.10 0.11 -0.31", "C#3": "0.08 -0.31 -0.51", "C#4": "-0.11 0.67 0.62", "C#5": "-0.04 -0.04 -0.62", "C#6": "0.20 -0.41 0.89", "C#7": "0.24 0.04 -0.48", "C#8": "-0.39 0.17 -0.11", "C#9": "0.12 0.07 0.02"}, "changes_of_bonds_with_those_moves": {"C#1–C#3": -0.27, "C#1–C#4": 0.92, "P#2–C#6": -0.36}, "isotopes_in_r²SCAN": [{"change": "¹³C in place of ¹²C at C#1", "wavenumber_cm⁻¹": 713, "shift_cm⁻¹": -0.8}], "by_method_cm⁻¹": {"r²SCAN": 714, "HSE06": 725, "PBEsol": 707, "RPBE": 712}, "methods'_range_as_%_of_their_mean": 2.5}, {"r²SCAN_wavenumber_cm⁻¹": 709, "degeneracy": 1, "lies": "in the gap between the host's phonon bands, from 627 to 740 cm⁻¹", "motion": "It's mostly a motion of other atoms, with under a tenth of its kinetic energy on C#1 and P#2.", "shares_of_its_kinetic_energy": {"C#5": 0.21, "C#9": 0.16, "C#3": 0.1, "C#6": 0.06, "C#4": 0.04, "C#8": 0.02}, "moves_for_a_longest_of_1": {"C#1": "-0.06 -0.12 -0.03", "P#2": "0.08 0.08 -0.02", "C#3": "0.05 0.68 0.03", "C#4": "0.00 0.10 0.45", "C#5": "0.73 -0.59 -0.36", "C#6": "-0.54 0.13 -0.07", "C#7": "0.22 0.02 0.08", "C#8": "0.33 0.06 -0.09", "C#9": "-0.79 -0.32 0.20"}, "changes_of_bonds_with_those_moves": {"C#1–C#3": 0.27, "C#1–C#4": 0.48, "C#1–C#5": 0.54, "C#1–C#6": -0.22, "P#2–C#7": -0.18, "P#2–C#9": 0.3, "P#2–C#6": -0.44}, "by_method_cm⁻¹": {"r²SCAN": 709, "HSE06": 716, "PBEsol": 699, "RPBE": 706}, "methods'_range_as_%_of_their_mean": 2.5}, {"r²SCAN_wavenumber_cm⁻¹": 698, "degeneracy": 1, "lies": "in the gap between the host's phonon bands, from 627 to 740 cm⁻¹", "motion": "It's mostly a motion of other atoms, with under a tenth of its kinetic energy on C#1 and P#2.", "shares_of_its_kinetic_energy": {"C#3": 0.22, "C#9": 0.13, "C#5": 0.11, "C#1": 0.08, "C#4": 0.07, "C#6": 0.06, "C#8": 0.02}, "moves_for_a_longest_of_1": {"C#1": "0.56 0.02 0.20", "P#2": "-0.04 -0.03 -0.06", "C#3": "-0.39 0.83 -0.40", "C#4": "0.26 0.05 -0.52", "C#5": "-0.05 -0.69 0.20", "C#6": "-0.31 -0.19 0.36", "C#7": "0.22 -0.13 -0.11", "C#8": "-0.30 -0.14 0.02", "C#9": "0.55 0.45 -0.31"}, "changes_of_bonds_with_those_moves": {"C#1–C#3": 1.37, "C#1–C#4": -0.73, "C#1–C#5": -0.83, "C#1–C#6": 0.16, "P#2–C#7": -0.25, "P#2–C#9": -0.37, "P#2–C#6": -0.42}, "isotopes_in_r²SCAN": [{"change": "¹³C in place of ¹²C at C#1", "wavenumber_cm⁻¹": 696, "shift_cm⁻¹": -2.0}]}, {"r²SCAN_wavenumber_cm⁻¹": 694, "degeneracy": 1, "lies": "in the gap between the host's phonon bands, from 627 to 740 cm⁻¹", "motion": "It's mostly a motion of other atoms, with under a tenth of its kinetic energy on C#1 and P#2.", "shares_of_its_kinetic_energy": {"C#4": 0.16, "C#3": 0.12, "C#6": 0.12, "C#9": 0.11, "C#7": 0.07, "C#1": 0.06, "C#5": 0.05}, "moves_for_a_longest_of_1": {"C#1": "0.05 0.34 -0.49", "P#2": "0.04 -0.07 0.05", "C#3": "0.85 -0.11 0.26", "C#4": "0.18 0.10 0.98", "C#5": "-0.29 -0.46 0.02", "C#6": "-0.72 0.08 -0.50", "C#7": "-0.40 -0.40 0.32", "C#8": "0.33 -0.01 -0.06", "C#9": "0.74 0.34 -0.14"}, "changes_of_bonds_with_those_moves": {"C#1–C#3": -1.12, "C#1–C#4": 1.47, "C#1–C#5": -0.83, "C#1–C#6": 0.25, "P#2–C#7": 0.12, "P#2–C#8": -0.11, "P#2–C#9": -0.32, "P#2–C#6": -0.36}, "isotopes_in_r²SCAN": [{"change": "¹³C in place of ¹²C at C#1", "wavenumber_cm⁻¹": 692, "shift_cm⁻¹": -1.5}]}, {"r²SCAN_wavenumber_cm⁻¹": 688, "degeneracy": 1, "lies": "in the gap between the host's phonon bands, from 627 to 740 cm⁻¹", "motion": "It's mostly a motion of other atoms, with under a tenth of its kinetic energy on C#1 and P#2.", "shares_of_its_kinetic_energy": {"C#5": 0.35, "C#6": 0.1, "C#4": 0.08, "C#1": 0.08, "C#3": 0.06, "C#9": 0.06}, "moves_for_a_longest_of_1": {"C#1": "-0.39 -0.08 0.24", "P#2": "0.06 0.01 -0.03", "C#3": "0.29 -0.13 0.26", "C#4": "-0.10 0.01 -0.47", "C#5": "0.83 0.40 -0.40", "C#6": "-0.48 -0.12 0.18", "C#7": "-0.07 -0.12 -0.05", "C#8": "-0.05 -0.06 0.03", "C#9": "0.37 0.12 -0.08"}, "changes_of_bonds_with_those_moves": {"C#1–C#3": -0.58, "C#1–C#4": -0.71, "C#1–C#5": 1.43, "P#2–C#6": -0.57}, "isotopes_in_r²SCAN": [{"change": "¹³C in place of ¹²C at C#1", "wavenumber_cm⁻¹": 685, "shift_cm⁻¹": -2.3}, {"change": "¹³C in place of ¹²C at C#5", "wavenumber_cm⁻¹": 676, "shift_cm⁻¹": -11.6}]}, {"r²SCAN_wavenumber_cm⁻¹": 645, "degeneracy": 1, "lies": "in the gap between the host's phonon bands, from 627 to 740 cm⁻¹", "shares_of_its_kinetic_energy": {"C#6": 0.4, "P#2": 0.08, "C#9": 0.04, "C#1": 0.03}, "moves_for_a_longest_of_1": {"C#1": "0.02 0.23 0.12", "P#2": "0.08 0.26 0.02", "C#3": "0.14 -0.10 0.06", "C#4": "0.00 0.01 -0.15", "C#5": "-0.12 -0.14 0.07", "C#6": "-0.14 -0.96 -0.23", "C#7": "0.04 0.17 0.02", "C#8": "0.06 0.13 0.04", "C#9": "-0.27 -0.02 0.12"}, "changes_of_bonds_with_those_moves": {"C#1–C#3": -0.23, "C#1–C#4": -0.27, "C#1–C#5": -0.28, "C#1–C#6": 1.25, "P#2–C#9": 0.23, "P#2–C#6": -0.75}, "isotopes_in_r²SCAN": [{"change": "¹³C in place of ¹²C at C#1", "wavenumber_cm⁻¹": 644, "shift_cm⁻¹": -0.5}, {"change": "¹³C in place of ¹²C at C#6", "no_value": "It then mixes with other modes, or no longer counts as local."}]}], "light_atoms_in_r²SCAN": [{"atom": "C#1", "neighbours_Å": {"C#3": 1.667, "C#4": 1.676, "C#5": 1.677, "C#6": 1.715}, "principal_axes": [{"axis": "-0.98 0.17 -0.13", "force_constant_eV/Å²": 21.7, "own_wavenumber_cm⁻¹": 701, "quartiles_cm⁻¹": [590, 690, 810]}, {"axis": "-0.16 -0.21 0.96", "force_constant_eV/Å²": 21.5, "own_wavenumber_cm⁻¹": 698, "quartiles_cm⁻¹": [590, 630, 800]}, {"axis": "0.14 0.96 0.23", "force_constant_eV/Å²": 19.1, "own_wavenumber_cm⁻¹": 658, "quartiles_cm⁻¹": [570, 610, 780]}]}, {"atom": "P#2", "neighbours_Å": {"C#7": 1.813, "C#8": 1.819, "C#9": 1.839, "C#6": 1.879}, "principal_axes": [{"axis": "0.68 -0.48 0.56", "force_constant_eV/Å²": 30.7, "own_wavenumber_cm⁻¹": 519, "quartiles_cm⁻¹": [340, 430, 570]}, {"axis": "0.32 -0.49 -0.81", "force_constant_eV/Å²": 29.8, "own_wavenumber_cm⁻¹": 511, "quartiles_cm⁻¹": [340, 430, 580]}, {"axis": "-0.66 -0.73 0.18", "force_constant_eV/Å²": 26.4, "own_wavenumber_cm⁻¹": 482, "quartiles_cm⁻¹": [340, 410, 560]}]}], "bonds_by_method_Å": {"mean from C#1 to C#3, C#4, C#5 and C#6": {"r²SCAN": 1.684, "HSE06": 1.672, "PBEsol": 1.664, "RPBE": 1.672}, "mean from P#2 to C#7, C#8, C#9 and C#6": {"r²SCAN": 1.837, "HSE06": 1.836, "PBEsol": 1.836, "RPBE": 1.84}}, "host_crystal": {"primitive_cell_Å": ["3.0779 0.0000 0.0000", "-1.5390 2.6655 0.0000", "0.0000 0.0000 10.0772"], "supercell_matrices": {"96 sites": [[4, 2, 0], [-2, 2, 0], [1, 2, 1]]}}, "run_times": ["r²SCAN relaxation, force constants and local modes, in VASP, in the small cell (96 atoms): 7,800 s on 16 vCPUs (AMD EPYC).", "HSE06 relaxation and displacements, in VASP, in the small cell (96 atoms): 1,498 s on 32 vCPUs (AMD EPYC).", "PBEsol relaxation and displacements, in VASP, in the small cell (96 atoms): 475 s on 16 vCPUs (AMD EPYC).", "RPBE relaxation and displacements, in VASP, in the small cell (96 atoms): 424 s on 16 vCPUs (AMD EPYC).", "r²SCAN single point at another spin, in VASP, in the small cell (96 atoms): 124 s on 16 vCPUs (AMD EPYC)."]}